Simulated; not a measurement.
{"property": "segregation of a dopant, solute or vacancy to a planar fault", "host": "Al", "host_structure": "fcc", "fault": "top of the slip by 1/6[1 1 -2] on (1 1 1)", "guest": "Ag on a site of Al", "series": ["Guests on sites of Al at the top of the slip by 1/6[1 1 -2] on (1 1 1) in fcc Al"], "definition": "A segregation energy is that of the cell with the guest at a site, less that with it at the reference, 10.4 Å from the fault's middle. A negative one means that the fault binds the guest. The crystal has slipped by 0.62 of the vector, where its energy is highest, so a negative one lowers the barrier to slip.", "method": "r²SCAN, with plane waves and PAW, in a fixed periodic cell of 120 sites, in which the faults lie 23 Å apart and the guest 9.8 Å from its images. The learned potential PET-MAD, which knows no charge, relaxed 15 starts, with the guest or its neighbours pushed off each site. r²SCAN relaxed every atom, from each ideal site, keeping each start's symmetry, with each atomic plane's centre held sideways. The plane waves faded out smoothly about a cutoff of 420 eV, with Gaussian smearing of 0.2 eV, and energies are taken to zero width. It was relaxed on 4×4×2 k-points, and its energy is on 10×10×3. The DFT code's search for lower electronic states ran on each final structure, on the coarser mesh, and included magnetic ones. PBEsol and RPBE repeated the main sites as single points on r²SCAN's structures, at 330 and 330 eV. The structures were scaled by 1.005 for PBEsol and 1.018 for RPBE, which brings the pure host to that functional's own volume. There is no spin–orbit coupling, and no vibration or temperature. Neighbours are listed out to 3.45 Å, or to 1.22 times the nearest one's distance if that is more.", "known_errors": "These segregation energies haven't been checked against measurements. Wider or longer cells, or denser k-meshes, moved the energies of ten substitutional solutes in nonmagnetic elemental metals by 0.005 eV (5%) on average, and at most by 0.02. Larger cells weren't tried in compounds. A search with three times the starts and no symmetry changed one of 13 cases drawn at random, none of them an interstitial, by over 0.01 eV. That was Ni in TiN, by 0.06, which can leave its site in several directions. A metal's expansion is an estimate, corrected by the finer mesh's stress and a guessed stiffness, and can differ by 0.05 Å from its relaxed structure's.", "segregation_energy_on_the_site_nearest_the_fault's_middle_eV": {"r2SCAN": -0.028, "PBEsol": -0.003, "RPBE": -0.009}, "agreement": "A method is within 0.01 of zero, so the sign is unsure. They span 0.025, or 188% of their mean size.", "sites": [{"height_ang": -1.19, "segregation_energy_eV": {"r2SCAN": -0.028, "PBEsol": -0.003, "RPBE": -0.009}, "r2SCAN": {"without_the_guest": {"neighbours_ang": "2 Al at 2.783, 6 Al at 2.825, 3 Al at 2.832, 1 Al at 3.283"}, "neighbours_ang": "2 Al at 2.803, 4 Al at 2.813, 1 Al at 2.820, 2 Al at 2.840, 2 Al at 2.846, 1 Al at 3.371", "move_off_the_site_ang": 0.06, "segregation_on_the_coarser_mesh_eV": -0.048}}, {"height_ang": -3.51, "segregation_energy_eV": {"r2SCAN": 0.036, "PBEsol": 0.038, "RPBE": 0.033}, "r2SCAN": {"without_the_guest": {"neighbours_ang": "9 Al at 2.824, 3 Al at 2.832"}, "neighbours_ang": "3 Al at 2.823, 4 Al at 2.829, 2 Al at 2.838, 3 Al at 2.869", "move_off_the_site_ang": 0.03, "segregation_on_the_coarser_mesh_eV": 0.015}}, {"height_ang": -5.82, "segregation_energy_eV": {"r2SCAN": -0.017}, "r2SCAN": {"without_the_guest": {"neighbours_ang": "12 Al at 2.825"}, "neighbours_ang": "6 Al at 2.833, 3 Al at 2.838, 3 Al at 2.842", "move_off_the_site_ang": 0.01, "segregation_on_the_coarser_mesh_eV": -0.043}}, {"height_ang": -8.12, "segregation_energy_eV": {"r2SCAN": -0.002}, "r2SCAN": {"without_the_guest": {"neighbours_ang": "12 Al at 2.826"}, "neighbours_ang": "6 Al at 2.834, 6 Al at 2.840", "move_off_the_site_ang": 0.0, "segregation_on_the_coarser_mesh_eV": -0.006}}, {"height_ang": -10.43, "role": "the reference", "stands_at_eV": 0.0, "r2SCAN": {"without_the_guest": {"neighbours_ang": "12 Al at 2.826"}, "neighbours_ang": "9 Al at 2.836, 3 Al at 2.841", "move_off_the_site_ang": 0.0}}], "change_in_the_fault's_energy_for_each_percent_of_those_sites_mJ_per_m2": {"about": "It's an estimate for dilute guests spread at random, with no segregation. One part sums the energies on the 6 atomic planes of Al nearest the fault, and is uncertain by about 0.7, from the reference alone. The other is from the fault's own stress, as each per cent changes the lattice by +0.037%, taken as alike along all axes.", "r2SCAN": -0.4, "its_parts": {"from_the_sites": -0.4, "from_the_lattice": 0.0}}, "relaxation_volume_at_the_reference_from_the_cell's_pressure_r2SCAN_ang3": 1.8, "clean_fault_r2SCAN": {"energy_mJ_per_m2": 218, "expansion_along_the_normal_ang": 0.09, "volume_for_each_site_ang3": 16.02}, "perfect_crystal_r2SCAN": {"space_group": "Fm-3m (225)", "unstrained_cell_to_which_the_indices_refer": {"a_ang": 3.995, "b_ang": 3.995, "c_ang": 3.995, "alpha": 90.0, "beta": 90.0, "gamma": 90.0}, "bulk_modulus_at_fixed_shape_and_sites_GPa": 92}, "structures_r2SCAN": {"about": "The atoms are those nearest the guest, in Å from it, with z along the fault's normal.", "cell_ang": [[8.475, -4.893, 0.0], [0.0, 9.786, 0.0], [-0.537, 1.321, 23.177]], "at_a_height_of_-1.19_ang": ["Ag 0.000 0.000 0.000", "Al 1.404 -0.831 -2.280", "Al -0.018 1.632 -2.280", "Al -0.555 1.304 2.430", "Al 1.397 2.440 0.065", "Al 2.812 -0.009 0.065", "Al 0.851 -1.132 2.431", "Al -1.441 -0.831 -2.277", "Al 1.396 -2.472 0.047", "Al -1.443 2.446 0.047", "Al -1.438 -2.454 0.068", "Al -2.845 -0.017 0.068", "Al -1.988 -1.148 2.469", "Al 2.284 1.319 2.462", "Al 2.811 1.623 -2.258", "Al -0.022 -3.278 -2.262", "Al -2.850 1.621 -2.262", "Al -0.556 -3.578 2.443", "Al -3.378 1.308 2.443", "Al 0.858 3.756 2.441", "Al 3.681 -1.134 2.441", "Al -0.557 -0.321 4.751", "Al 1.394 0.806 -4.567", "Al 4.214 -0.824 -2.256", "Al -1.431 0.805 -4.568", "Al -0.019 -1.641 -4.568", "Al 4.213 2.433 0.067", "Al -1.431 4.066 -2.260", "Al 2.806 -3.272 -2.259", "Al -2.844 -3.268 -2.254"], "at_the_reference": ["Ag 0.000 0.000 0.000", "Al 1.417 2.454 -0.002", "Al 2.834 0.000 -0.002", "Al 1.417 -2.455 -0.001", "Al -1.418 -2.455 -0.001", "Al -2.835 0.000 -0.001", "Al -1.418 2.455 -0.002", "Al 1.419 0.819 2.318", "Al 0.000 -1.639 2.318", "Al -1.419 0.819 2.317", "Al 1.418 -0.819 -2.322", "Al -1.419 -0.819 -2.322", "Al -0.001 1.638 -2.323", "Al -0.001 3.267 2.308", "Al -2.830 -1.634 2.309", "Al 2.829 -1.634 2.309", "Al 2.829 1.634 -2.315", "Al 0.000 -3.268 -2.314", "Al -2.830 1.633 -2.315", "Al 2.824 3.260 2.305", "Al 1.410 -4.075 2.307", "Al -4.236 0.815 2.306", "Al -2.825 3.259 2.306", "Al 4.237 2.446 -0.002", "Al 4.237 -2.447 -0.002", "Al 4.235 -0.815 -2.312", "Al -2.825 -3.260 -2.311", "Al -1.412 4.075 -2.312", "Al -0.001 4.893 -0.002", "Al 2.824 -3.260 -2.312"]}, "run_times": ["r²SCAN relaxation of the perfect crystal, in the DFT code (1 atoms): 9 s on 8 vCPUs (AMD EPYC).", "r²SCAN single points of the perfect crystal, in the DFT code (10 atoms): 59 s on 8 vCPUs (AMD EPYC).", "r²SCAN relaxations and single points along a slip, in the DFT code, 2 runs (10 atoms): 62 to 598 s each on 16 vCPUs (AMD EPYC).", "a search of a guest's sites and forms on the learned potential PET-MAD (120 atoms): 82 s on 16 vCPUs (AMD EPYC).", "r²SCAN runs of the wide cell without a guest, in the DFT code, 2 runs (120 atoms): 200 to 301 s each on 16 vCPUs (AMD EPYC, Intel Xeon Platinum 8375C).", "r²SCAN relaxation and single point of a guest at one site, in the DFT code, 5 runs (120 atoms): 32 to 35 s each on one H100.", "PBEsol search for the perfect crystal's volume, in the DFT code (1 atoms): 4 s on 8 vCPUs (AMD EPYC).", "PBEsol single points on r²SCAN's structures, in the DFT code, 3 runs (120 atoms): 458 to 879 s each on 16 vCPUs (Intel Xeon, Intel Xeon 6975P-C).", "RPBE search for the perfect crystal's volume, in the DFT code (1 atoms): 5 s on 8 vCPUs (AMD EPYC).", "RPBE single points on r²SCAN's structures, in the DFT code, 3 runs (120 atoms): 301 to 498 s each on 16 vCPUs (AMD EPYC, Intel Xeon 6975P-C)."]}